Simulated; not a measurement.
{"material": "I4/m Ga₂Te₅(101) on Pnma YScO₃(100)", "family": "junctions of semiconductors and insulators", "design": {"substrate": "YScO3", "film": "Ga2Te5", "fit": 1}, "method": "One abrupt interface between two stoichiometric slabs in vacuum, at 0 K, with the film strained to the substrate. Indices are on the axes of each space group's standard setting. Each crystal was relaxed beforehand in r²SCAN+rVV10 in VASP. The learned potential PET-MAD ranked its faces and endings, and with D3 chose the arrangement, and but for magnetic metals and some other magnets set the film's thinning and inner displacements and each slab's far face, which DFT holds as they are. r²SCAN+rVV10 in our DFT code (PAW, 480 eV, dipole correction) relaxed up to 6 Å on each side of the interface, and the same atoms of each slab alone, for up to three pairs of endings. The values are those of the pair with the highest work of separation less the cost of its two cuts, which is the potential's less what the bare slabs gain in DFT. Band edges are those of the unstrained bulk crystals in HSE06, plus any spin–orbit shift from r²SCAN in VASP, lined up by the atoms' potentials in each slab's middle, and followed to the interface along any field there.", "check_against_measurements": {"summary": "The valence offsets were compared with published measurements on 103 pairs, whatever face was measured, and the conduction offsets on 40, many of them derived from measured gaps. They were 0.91 and 0.93 eV off (root mean square). Half of the valence offsets were within 0.38 eV, but 19 missed by over 1 eV, and the worst by 3.9 eV. Sorted afterwards, those with a face that is said to be made neutral by a partly filled plane, or with a warning of a field, did no better than predicting no change, and those with a gap of over 6 eV were about 1.2 eV off. The work and the dipole are unchecked. About a fifth of the library was added after this comparison: most of its magnets, ordered alloys and semimetals, every crystal of over 24 atoms, and those with Pr, Nd or a noble gas.", "properties": {"valence offset": {"bar": "missed, with a mean error in a change of 0.92 eV, against a bar of 0.35 and 1.76 for predicting no change", "least_change_taken_as_resolved": "0.95 eV"}, "conduction offset": {"bar": "missed, with a mean error in a change of 0.70 eV, against a bar of 0.35 and 1.42 for predicting no change", "least_change_taken_as_resolved": "0.95 eV"}}}, "warnings": ["Nothing tests how far the two crystals would react in time, or whether this interface could be grown. Other faces, endings or oxygen contents can give very different values."], "substrate": {"formula": "YScO3", "space_group": "Pnma", "lattice_lengths_A": [5.715, 7.888, 5.417], "face": "(100)", "cells_in_the_ending": 1, "outer_planes_before_relaxing": "O₂, YO at 0.8 Å, Sc₂ at 1.1 Å, YO at 1.4 Å", "on_the_relaxed_bare_face": "each element's outermost atom lies at a depth of 0.0 Å for O, 0.7 Å for Y and 0.9 Å for Sc", "hse06_gap_eV": 6.3, "r2scan_rvv10_gap_without_spin_orbit_coupling_eV": 5.03, "spin_orbit_coupling_included": true, "bare_ionisation_energy_eV": 7.09, "bare_electron_affinity_eV": 0.79}, "film": {"formula": "Ga2Te5", "space_group": "I4/m", "lattice_lengths_A": [8.016, 8.016, 6.861], "face": "(101)", "cells_in_the_ending": 1, "outer_planes_before_relaxing": "Te, Ga at 0.4 Å, Te at 0.8 Å, Te at 1.7 Å", "on_the_relaxed_bare_face": "each element's outermost atom lies at a depth of 0.0 Å for Te and 1.5 Å for Ga", "note": "The lattice lengths are the unstrained crystal's, and the bare levels the strained film's.", "hse06_gap_eV": 1.5, "r2scan_rvv10_gap_without_spin_orbit_coupling_eV": 1.18, "spin_orbit_coupling_included": true, "bare_ionisation_energy_eV": 5.45, "bare_electron_affinity_eV": 3.96}, "fit": "2 cells of Ga₂Te₅(101) on 2 of YScO₃(100), with [010] along [010], in 85.5 Å² and 210 atoms; the film is strained by +2.7% and −1.6% in the plane and −0.4% along its normal", "values": {"valence_offset_eV": 2.44, "conduction_offset_eV": -2.37, "work_of_separation_J_per_m2": 0.87, "shortest_distance_across_A": 1.86, "interface_dipole_eV": 0.8, "alignment": "straddling (type I), with the lower conduction edge in Ga₂Te₅ and the higher valence edge in Ga₂Te₅"}, "standard_errors": {}, "definitions": {"valence_offset_eV": "The film's valence edge less the substrate's.", "conduction_offset_eV": "The film's conduction edge less the substrate's.", "work_of_separation_J_per_m2": "The energy to part the interface into two relaxed slabs, with the film still strained.", "shortest_distance_across_A": "The shortest distance between an atom of the substrate and one of the film.", "interface_dipole_eV": "How far joining raises the film's levels against the substrate's, from where a common vacuum level puts them."}, "search": ["the learned potential PET-MAD, with D3's dispersion, relaxed 32 placings, and has a work of separation of 0.93 J/m² for this one", "YScO₃ ends, before relaxing and in one cell of its face, in O₂, YO at 0.8 Å, Sc₂ at 1.1 Å, YO at 1.4 Å", "Ga₂Te₅ ends, before relaxing and in one cell of its face, in Te, Ga at 0.4 Å, Te at 0.8 Å, Te at 1.7 Å"], "other_endings": [], "bonding": "shortest distance across 1.86 Å (Ga–O, the film's atom first); contacts within 1.17 times their covalent radii and 0.7 Å of both atoms' shortest: Ga–O 2.3 per nm² at 1.86–1.89 Å, Te–Y 2.3 per nm² at 3.19–3.29 Å, Te–Sc 3.5 per nm² at 3.26–3.57 Å", "structure": {"cell_A": [[0.0, 7.888, 0.0], [-10.834, 0.0, 0.0], [0.0, 0.0, 60.48]], "symbols": "O O Y O Sc Sc O Y O O O O Y O Sc Sc O Y O O O O Y O Sc Sc O Y O O O O Y O Sc Sc O Y O O O O Y O Sc Sc O Y O O O O Y O Sc Sc O Y O O O O Y O Sc Sc O Y O O O O Y O Sc Sc O Y O O O O Y O Sc Sc O Y O O O O Y O Sc Sc O Y O O O O Y O Sc Sc O Y O O O O Y O Sc Sc O Y O O O O Y O Sc Sc O Y O O O O Y O Sc Sc O Y O O Te Ga Te Te Te Ga Te Te Ga Te Te Te Ga Te Te Ga Te Te Te Ga Te Te Ga Te Te Te Ga Te Te Ga Te Te Te Ga Te Te Ga Te Te Te Ga Te Te Ga Te Te Te Ga Te Te Ga Te Te Te Ga Te Te Ga Te Te Te Ga Te Te Ga Te Te Te Ga Te", "substrate_atoms": 140, "positions_from_the_learned_potential_A": [[-1.98, 3.81, 7.78], [-1.98, 0.14, 7.78], [-2.62, 5.92, 8.45], [-4.84, 1.97, 8.23], [-5.59, 0.12, 8.64], [-5.59, 3.83, 8.64], [-0.51, 5.92, 8.79], [-2.76, 1.98, 8.79], [-3.84, 4.49, 9.74], [-3.84, 7.35, 9.74], [-1.02, 3.44, 10.38], [-1.02, 0.51, 10.39], [-5.27, 5.92, 11.05], [-3.43, 1.97, 11.06], [-2.74, 0.02, 11.42], [-2.74, 3.92, 11.42], [-2.03, 5.92, 11.67], [-0.11, 1.97, 11.81], [-4.37, 4.48, 12.57], [-4.37, 7.35, 12.57], [-1.68, 3.41, 13.18], [-1.68, 0.53, 13.18], [-2.81, 5.92, 13.92], [-4.71, 1.97, 13.95], [-5.42, 0.0, 14.28], [-5.42, 3.94, 14.28], [-0.7, 5.92, 14.61], [-2.61, 1.97, 14.64], [-3.73, 4.48, 15.38], [-3.73, 7.36, 15.38], [-1.03, 3.41, 16.04], [-1.03, 0.53, 16.04], [-5.31, 5.92, 16.77], [-3.41, 1.97, 16.81], [-2.71, 0.0, 17.14], [-2.71, 3.94, 17.14], [-2.01, 5.92, 17.46], [-0.1, 1.97, 17.5], [-4.39, 4.48, 18.24], [-4.39, 7.36, 18.24], [-1.68, 3.41, 18.89], [-1.68, 0.53, 18.89], [-2.81, 5.92, 19.63], [-4.71, 1.97, 19.67], [-5.42, 0.0, 20.0], [-5.42, 3.94, 20.0], [-0.7, 5.92, 20.32], [-2.61, 1.97, 20.36], [-3.73, 4.48, 21.1], [-3.73, 7.36, 21.1], [-1.03, 3.38, 21.72], [-1.03, 0.49, 21.74], [-5.34, 5.9, 22.51], [-3.38, 1.95, 22.56], [-2.69, 7.87, 22.85], [-2.68, 3.94, 22.82], [-2.01, 5.9, 23.2], [-0.13, 1.92, 23.21], [-4.47, 4.28, 23.79], [-4.32, 7.33, 23.98], [-1.58, 3.4, 24.55], [-1.65, 0.55, 24.64], [-2.68, 5.96, 25.4], [-4.87, 1.95, 25.46], [-5.34, 7.79, 25.64], [-5.3, 4.02, 25.62], [-0.6, 5.93, 25.94], [-2.76, 2.09, 25.93], [-3.49, 4.21, 26.42], [-3.52, 7.76, 26.74], [-7.4, 3.81, 7.78], [-7.4, 0.14, 7.78], [-8.04, 5.92, 8.45], [-10.26, 1.97, 8.23], [-0.17, 0.12, 8.64], [-0.17, 3.83, 8.64], [-5.92, 5.92, 8.79], [-8.18, 1.98, 8.79], [-9.26, 4.49, 9.74], [-9.26, 7.35, 9.74], [-6.43, 3.44, 10.38], [-6.43, 0.51, 10.39], [-10.69, 5.92, 11.05], [-8.84, 1.97, 11.06], [-8.16, 0.02, 11.42], [-8.16, 3.92, 11.42], [-7.45, 5.92, 11.67], [-5.53, 1.97, 11.81], [-9.79, 4.48, 12.57], [-9.79, 7.35, 12.57], [-7.1, 3.41, 13.18], [-7.1, 0.53, 13.18], [-8.23, 5.92, 13.92], [-10.13, 1.97, 13.95], [0.0, 0.0, 14.28], [0.0, 3.94, 14.28], [-6.12, 5.92, 14.61], [-8.02, 1.97, 14.64], [-9.15, 4.48, 15.38], [-9.15, 7.36, 15.38], [-6.44, 3.41, 16.04], [-6.44, 0.53, 16.04], [-10.73, 5.92, 16.77], [-8.83, 1.97, 16.81], [-8.13, 0.0, 17.14], [-8.13, 3.94, 17.14], [-7.42, 5.92, 17.46], [-5.52, 1.97, 17.5], [-9.81, 4.48, 18.24], [-9.81, 7.36, 18.24], [-7.1, 3.41, 18.89], [-7.1, 0.53, 18.89], [-8.23, 5.92, 19.63], [-10.13, 1.97, 19.67], [0.0, 0.0, 20.0], [0.0, 3.94, 20.0], [-6.12, 5.92, 20.32], [-8.02, 1.97, 20.36], [-9.15, 4.48, 21.1], [-9.15, 7.36, 21.1], [-6.47, 3.42, 21.73], [-6.45, 0.56, 21.73], [-10.72, 5.94, 22.47], [-8.82, 1.98, 22.54], [-8.11, 0.01, 22.81], [-8.13, 3.95, 22.85], [-7.47, 5.93, 23.13], [-5.53, 2.03, 23.2], [-9.77, 4.55, 23.98], [-9.86, 7.45, 23.88], [-7.09, 3.38, 24.6], [-7.0, 0.51, 24.55], [-8.14, 5.96, 25.36], [-10.16, 2.01, 25.32], [-10.71, 7.83, 25.69], [-10.77, 4.03, 25.64], [-5.98, 5.88, 25.58], [-8.14, 1.86, 25.91], [-8.96, 4.26, 26.72], [-8.89, 7.69, 26.46], [-2.66, 1.16, 52.7], [-4.62, 0.54, 51.22], [-1.7, 5.1, 51.75], [-0.82, 7.85, 50.95], [-4.96, 6.38, 49.65], [-7.24, 7.69, 49.45], [-3.98, 2.32, 49.07], [-2.0, 5.17, 47.21], [-9.6, 7.64, 46.82], [-1.04, 1.08, 46.5], [-5.33, 7.65, 45.52], [-4.19, 2.37, 44.53], [-1.05, 7.64, 44.22], [-3.24, 6.18, 43.82], [-1.16, 1.22, 42.02], [-3.34, 7.64, 41.62], [-5.62, 1.08, 41.31], [-9.91, 7.65, 40.33], [-3.35, 6.32, 39.34], [-5.63, 7.64, 39.02], [-2.4, 2.23, 38.63], [-5.74, 1.22, 36.82], [-7.92, 7.64, 36.43], [-10.2, 1.08, 36.12], [-3.65, 7.65, 35.14], [-2.52, 2.37, 34.14], [-10.21, 7.64, 33.83], [-1.56, 6.18, 33.44], [-10.38, 1.32, 31.75], [-1.66, 7.71, 31.29], [-3.95, 1.03, 30.73], [-8.14, 7.71, 30.1], [-1.5, 6.22, 29.13], [-3.81, 7.33, 28.55], [-6.25, 6.4, 28.41], [-8.07, 5.11, 52.7], [-10.04, 4.48, 51.22], [-7.11, 1.15, 51.75], [-6.24, 3.9, 50.95], [-10.37, 2.43, 49.65], [-1.83, 3.75, 49.45], [-9.39, 6.26, 49.07], [-7.42, 1.22, 47.21], [-4.18, 3.7, 46.82], [-6.46, 5.02, 46.5], [-10.74, 3.7, 45.52], [-9.61, 6.32, 44.53], [-6.47, 3.7, 44.22], [-8.65, 2.23, 43.82], [-6.58, 5.17, 42.02], [-8.76, 3.7, 41.62], [-0.2, 5.02, 41.31], [-4.49, 3.7, 40.33], [-8.77, 2.37, 39.34], [-0.22, 3.7, 39.02], [-7.82, 6.18, 38.63], [-0.33, 5.17, 36.82], [-2.51, 3.7, 36.43], [-4.79, 5.02, 36.12], [-9.07, 3.7, 35.14], [-7.94, 6.32, 34.14], [-4.8, 3.7, 33.83], [-6.98, 2.23, 33.44], [-4.83, 5.14, 31.62], [-7.05, 3.76, 31.27], [-9.32, 5.06, 30.8], [-2.79, 3.63, 30.02], [-6.96, 2.37, 28.92], [-9.22, 3.78, 28.49], [-0.64, 2.31, 28.28]], "relaxed_positions_A": [[-1.98, 3.81, 7.78], [-1.98, 0.14, 7.78], [-2.62, 5.92, 8.45], [-4.84, 1.97, 8.23], [-5.59, 0.12, 8.64], [-5.59, 3.83, 8.64], [-0.51, 5.92, 8.79], [-2.76, 1.98, 8.79], [-3.84, 4.49, 9.74], [-3.84, 7.35, 9.74], [-1.02, 3.44, 10.38], [-1.02, 0.51, 10.39], [-5.27, 5.92, 11.05], [-3.43, 1.97, 11.06], [-2.74, 0.02, 11.42], [-2.74, 3.92, 11.42], [-2.03, 5.92, 11.67], [-0.11, 1.97, 11.81], [-4.37, 4.48, 12.57], [-4.37, 7.35, 12.57], [-1.68, 3.41, 13.18], [-1.68, 0.53, 13.18], [-2.81, 5.92, 13.92], [-4.71, 1.97, 13.95], [-5.42, 0.0, 14.28], [-5.42, 3.94, 14.28], [-0.7, 5.92, 14.61], [-2.61, 1.97, 14.64], [-3.73, 4.48, 15.38], [-3.73, 7.36, 15.38], [-1.03, 3.41, 16.04], [-1.03, 0.53, 16.04], [-5.31, 5.92, 16.77], [-3.41, 1.97, 16.81], [-2.71, 0.0, 17.14], [-2.71, 3.94, 17.14], [-2.01, 5.92, 17.46], [-0.1, 1.97, 17.5], [-4.39, 4.48, 18.24], [-4.39, 7.36, 18.24], [-1.68, 3.41, 18.89], [-1.68, 0.53, 18.89], [-2.81, 5.92, 19.63], [-4.71, 1.97, 19.67], [-5.42, 0.0, 20.0], [-5.42, 3.94, 20.0], [-0.7, 5.92, 20.32], [-2.61, 1.97, 20.36], [-3.73, 4.48, 21.1], [-3.73, 7.36, 21.1], [-1.04, 3.38, 21.72], [-1.03, 0.49, 21.74], [-5.35, 5.9, 22.52], [-3.38, 1.95, 22.57], [-2.69, 7.88, 22.85], [-2.68, 3.95, 22.83], [-2.01, 5.9, 23.2], [-0.13, 1.93, 23.21], [-4.48, 4.28, 23.79], [-4.32, 7.34, 23.98], [-1.58, 3.4, 24.54], [-1.66, 0.55, 24.64], [-2.68, 5.98, 25.4], [-4.89, 1.95, 25.46], [-5.35, 7.79, 25.64], [-5.31, 4.04, 25.61], [-0.6, 5.94, 25.93], [-2.77, 2.09, 25.93], [-3.5, 4.23, 26.4], [-3.53, 7.77, 26.75], [-7.4, 3.81, 7.78], [-7.4, 0.14, 7.78], [-8.04, 5.92, 8.45], [-10.26, 1.97, 8.23], [-0.17, 0.12, 8.64], [-0.17, 3.83, 8.64], [-5.92, 5.92, 8.79], [-8.18, 1.98, 8.79], [-9.26, 4.49, 9.74], [-9.26, 7.35, 9.74], [-6.43, 3.44, 10.38], [-6.43, 0.51, 10.39], [-10.69, 5.92, 11.05], [-8.84, 1.97, 11.06], [-8.16, 0.02, 11.42], [-8.16, 3.92, 11.42], [-7.45, 5.92, 11.67], [-5.53, 1.97, 11.81], [-9.79, 4.48, 12.57], [-9.79, 7.35, 12.57], [-7.1, 3.41, 13.18], [-7.1, 0.53, 13.18], [-8.23, 5.92, 13.92], [-10.13, 1.97, 13.95], [0.0, 0.0, 14.28], [0.0, 3.94, 14.28], [-6.12, 5.92, 14.61], [-8.02, 1.97, 14.64], [-9.15, 4.48, 15.38], [-9.15, 7.36, 15.38], [-6.44, 3.41, 16.04], [-6.44, 0.53, 16.04], [-10.73, 5.92, 16.77], [-8.83, 1.97, 16.81], [-8.13, 0.0, 17.14], [-8.13, 3.94, 17.14], [-7.42, 5.92, 17.46], [-5.52, 1.97, 17.5], [-9.81, 4.48, 18.24], [-9.81, 7.36, 18.24], [-7.1, 3.41, 18.89], [-7.1, 0.53, 18.89], [-8.23, 5.92, 19.63], [-10.13, 1.97, 19.67], [0.0, 0.0, 20.0], [0.0, 3.94, 20.0], [-6.12, 5.92, 20.32], [-8.02, 1.97, 20.36], [-9.15, 4.48, 21.1], [-9.15, 7.36, 21.1], [-6.47, 3.43, 21.72], [-6.45, 0.56, 21.73], [-10.72, 5.94, 22.48], [-8.82, 1.98, 22.54], [-8.11, 0.01, 22.82], [-8.13, 3.95, 22.86], [-7.48, 5.93, 23.12], [-5.53, 2.03, 23.21], [-9.77, 4.55, 23.99], [-9.86, 7.44, 23.88], [-7.09, 3.39, 24.6], [-7.0, 0.52, 24.54], [-8.17, 5.96, 25.36], [-10.16, 2.02, 25.31], [-10.72, 7.85, 25.7], [-10.78, 4.03, 25.64], [-6.0, 5.89, 25.54], [-8.14, 1.88, 25.91], [-8.96, 4.24, 26.73], [-8.89, 7.71, 26.45], [-2.63, 1.13, 52.72], [-4.59, 0.5, 51.24], [-1.67, 5.06, 51.76], [-0.79, 7.81, 50.97], [-4.93, 6.34, 49.67], [-7.21, 7.66, 49.47], [-3.95, 2.29, 49.09], [-1.97, 5.13, 47.23], [-9.57, 7.61, 46.84], [-1.01, 1.05, 46.52], [-5.3, 7.61, 45.54], [-4.16, 2.34, 44.55], [-1.02, 7.61, 44.23], [-3.21, 6.14, 43.84], [-1.13, 1.19, 42.03], [-3.31, 7.61, 41.64], [-5.59, 1.05, 41.33], [-9.88, 7.61, 40.35], [-3.33, 6.28, 39.36], [-5.6, 7.61, 39.04], [-2.37, 2.2, 38.65], [-5.71, 1.19, 36.84], [-7.89, 7.61, 36.45], [-10.17, 1.05, 36.14], [-3.63, 7.61, 35.16], [-2.49, 2.34, 34.16], [-10.19, 7.61, 33.85], [-1.54, 6.14, 33.46], [-10.35, 1.29, 31.76], [-1.62, 7.69, 31.31], [-3.92, 1.01, 30.77], [-8.13, 7.67, 30.1], [-1.48, 6.22, 29.13], [-3.8, 7.34, 28.57], [-6.2, 6.33, 28.46], [-8.05, 5.07, 52.72], [-10.01, 4.45, 51.24], [-7.09, 1.12, 51.76], [-6.21, 3.87, 50.97], [-10.34, 2.4, 49.67], [-1.8, 3.72, 49.47], [-9.37, 6.23, 49.09], [-7.39, 1.19, 47.23], [-4.15, 3.66, 46.84], [-6.43, 4.99, 46.52], [-10.72, 3.67, 45.54], [-9.58, 6.28, 44.55], [-6.44, 3.66, 44.23], [-8.62, 2.2, 43.84], [-6.55, 5.13, 42.03], [-8.73, 3.66, 41.64], [-0.18, 4.99, 41.33], [-4.46, 3.67, 40.35], [-8.74, 2.34, 39.36], [-0.19, 3.66, 39.04], [-7.79, 6.14, 38.65], [-0.3, 5.13, 36.84], [-2.48, 3.66, 36.45], [-4.76, 4.99, 36.14], [-9.04, 3.67, 35.16], [-7.91, 6.28, 34.16], [-4.77, 3.66, 33.85], [-6.95, 2.2, 33.46], [-4.81, 5.14, 31.67], [-7.01, 3.73, 31.29], [-9.29, 5.04, 30.82], [-2.77, 3.64, 30.04], [-6.96, 2.36, 28.94], [-9.23, 3.76, 28.51], [-0.64, 2.28, 28.3]], "largest_force_eV_per_A": 0.045}, "run_times": ["structure search with the learned potential PET-MAD and D3 (210 atoms): 529 s on 16 vCPUs (AMD EPYC).", "r²SCAN+rVV10 potentials and edges of a bulk crystal in our DFT code, 2 runs (7 to 20 atoms): 7 to 13 s each on 16 vCPUs (AMD EPYC, Intel Xeon).", "HSE06 band edges of a bulk crystal in our DFT code (20 atoms): 14 s on 60 vCPUs (AMD EPYC).", "HSE06 band edges of a bulk crystal in our DFT code (7 atoms): 8 s on 16 vCPUs (AMD EPYC).", "r²SCAN+rVV10 relaxation of a slab in our DFT code, 3 runs (70 to 210 atoms): 46 to 963 s each on 16 vCPUs (AMD EPYC, Intel Xeon).", "r²SCAN+rVV10 single point of a slab in our DFT code, 3 runs (70 to 210 atoms): 48 to 553 s each on 16 vCPUs (AMD EPYC, Intel Xeon)."]}